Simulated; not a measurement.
{"series": "Local modes of P_Si–H_i in hafnon, HfSiO₄, by charge", "what_changes": "the charge", "about": "These values are gathered from the members' own records, and the series may have further members that aren't given here. A pair of members is compared in the methods that have both. The methods disagree on it if two put it in opposite orders, each by more than any stated margin, and it's otherwise too close to tell if one is within that margin. Signs are counted likewise. A percentage is null where the mean size is within the margin. Agreement between methods doesn't show that they're right.", "quantities": [{"quantity": "the harmonic wavenumber of the highest local vibrational mode of the defect's light atoms and their neighbours, in cm⁻¹", "methods_and_checks": ["Plane-wave PAW DFT in VASP, by finite displacements, in cells of 64 to 224 sites. Each method relaxes the defect itself, on one fixed lattice. A mode counts as local only outside the host's phonon bands, so a defect with none may still vibrate faster than one whose mode lies in a gap between them. Another method's value is for the mode that is highest in r²SCAN, though it may not be that method's own highest. It's r²SCAN's value times their ratio, which may be from a smaller cell or fewer k-points. A small v is a vacancy. For modes of H, r²SCAN passed a check against 43 measured lines, mostly stretches, in Si, Ge, III–V and II–VI compounds and oxides. Taking the anharmonic fundamental where one is given, it was 3.3% off on average and 12% at worst, and its changes between defects in one host were 15% off, with the right sign in all 61 that were over 3%. Ten of those stretches have only a harmonic value, which was 5% too high on average. With the same anharmonic shifts, HSE06 was about 4% off (mostly too high), PBEsol 6% (mostly too low) and RPBE 3%."], "members": [{"member": "-2", "note": "In r²SCAN it lies 84% above the host's phonon bands. The light atom with the largest share is H (97%), which is nearest to Si at 1.56 Å and Si at 1.74 Å. Its form may be metastable in r²SCAN.", "r²SCAN": 2059.0, "HSE06": 2080.0, "PBEsol": 2006.0, "RPBE": 2022.0}, {"member": "0", "note": "In r²SCAN it lies 134% above the host's phonon bands. The light atom with the largest share is H (98%), which is nearest to P at 1.39 Å.", "r²SCAN": 2618.0, "HSE06": 2654.0, "PBEsol": 2506.0, "RPBE": 2564.0}], "agreement": {"margin": 10.0, "all methods": {"on_each_member's_sign": {"agree": 2, "disagree": 0}, "on_each_pair's_order": {"agree": 1, "disagree": 0}}, "HSE06 against r²SCAN": {"on_each_member's_sign": {"agree": 2, "disagree": 0}, "on_each_pair's_order": {"agree": 1, "disagree": 0}, "mean_difference": 28.5, "mean_absolute_difference_as_percent_of_the_mean_size": 1.2, "mean_absolute_difference_in_changes_between_members_as_percent_of_their_mean_size": 2.7}, "PBEsol against r²SCAN": {"on_each_member's_sign": {"agree": 2, "disagree": 0}, "on_each_pair's_order": {"agree": 1, "disagree": 0}, "mean_difference": -82.5, "mean_absolute_difference_as_percent_of_the_mean_size": 3.5, "mean_absolute_difference_in_changes_between_members_as_percent_of_their_mean_size": 10.6}, "RPBE against r²SCAN": {"on_each_member's_sign": {"agree": 2, "disagree": 0}, "on_each_pair's_order": {"agree": 1, "disagree": 0}, "mean_difference": -45.5, "mean_absolute_difference_as_percent_of_the_mean_size": 1.9, "mean_absolute_difference_in_changes_between_members_as_percent_of_their_mean_size": 3.0}}}]}